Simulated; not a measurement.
{"formula": "NaSrCmWO6", "space_group": "F-43m", "property": "magnetic ground state among collinear orders", "method": {"name": "r²SCAN", "program": "dft", "known_error": "On compounds of Ce, Yb and the actinides in our tests, it told rightly whether a magnet has a net moment or is an antiferromagnet in 29 of 41, and gave moments to 30 of 43 that have no magnetic order."}, "notes": ["The moments are spins alone, and a site's is that within a sphere whose radius is about 0.4 of its atom's shortest bond.", "The values with spin–orbit coupling rest on a further run, with no atom moved and the spins started along c. All the others leave it out.", "Nearly all the compounds of Cm from which the hull is built are copies of like elements' compounds, so a missing competing phase is likelier than usual.", "The gap in r²SCAN is typically 20 to 30% too narrow, by our tests.", "With spin–orbit coupling a gap in r²SCAN is usually too narrow, so it needn't be nearer the real one than the gap without."], "caution": "Some of these results are doubtful; see the notes after them.", "structure": {"cell": {"a": 8.015}, "sites": [["Na", "4a", 0, 0, 0], ["Sr", "4c", 0.25, 0.25, 0.25], ["Cm", "4d", 0.75, 0.75, 0.75], ["W", "4b", 0.5, 0.5, 0.5], ["O", "24f", 0.2632, 0, 0]], "relaxed_in": "r²SCAN", "starting_structure": "a guess, made by putting other elements into another crystal's structure, with its cell estimated from like compounds, by learned potentials and a fit to DFT's volumes"}, "values": {"magnetic_order": "antiferromagnetic", "kind_of_order_is_decided_in_this_method": false, "net_moment_μB_per_formula_unit": 0.0, "site_moments_μB": {"Cm": [6.77, -6.77]}, "with_spin_orbit": {"sizes_of_spin_moments_μB": {"Cm": 6.61}}, "without_it_on_the_same_k_points": {"sizes_of_spin_moments_μB": {"Cm": 6.77}}, "list_of_orders": [{"order": "the ground state's order (spins opposed in 2/3 of the Cm–Cm pairs at 5.67 Å)", "energy_meV_per_magnetic_atom": -0.9}, {"order": "spins opposed in half of the Cm–Cm pairs at 5.67 Å", "energy_meV_per_magnetic_atom": -0.5}, {"order": "parallel spins", "energy_meV_per_magnetic_atom": 0}]}, "ground_state": {"method": "r²SCAN", "program": "dft", "energy_above_hull_meV_per_atom": 208}, "notes_on_the_results": {"notes": ["By their coarse meshes of k-points, the list's energies can be several meV off.", "The lowest orders that were compared lie within 1 meV per magnetic atom of each other, so in this method the crystal would order only below about 10 K, if at all, unless other pairs of spins couple more strongly.", "Another structure of this formula, one built by analogy with a form of NaSrNdWO₆, in space group Pnnn, lies 155 meV per atom below the crystal.", "The magnetic order is undecided, since the lowest states are too close to rank with confidence. One of them has a net moment of 7.0 μB per formula unit, and the values are for another. Spins are opposed in 2/3 of the Cm–Cm pairs at 5.67 Å and in none at 8.02 Å. The spins form alternating (100) layers, 4.0 Å apart. The pairs that O bridges at over 140° are Cm–O–Cm at 5.67 Å (176°), 2/3 opposed.", "This is the lowest state found from three collinear starts. The list's distances and energies, per Cm, are from rougher runs with fewer k-points, on the structure relaxed from parallel spins. With the full k-points, and relaxed only where that promised a gain, this state lies 0.4 meV per Cm below parallel spins. Relaxing this order promised next to no gain, so its structure is the one to which the parallel start relaxed. The gap depends on the order: in r²SCAN and on the same k-points, another state, with a net moment of 7.0 μB per formula unit, has a gap that is 0.08 eV narrower."]}}